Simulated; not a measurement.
{"formula": "CaCu4Si2", "space_group": "I4/mcm", "property": "plasma frequency and Fermi velocity", "method": {"name": "r²SCAN", "program": "The DFT code and BoltzTraP2 26.3.1", "known_error": "In our tests on 28 metals, its plasma frequencies missed the measured ones by 13% in the median and were mostly too high, most of all in the magnets Fe and FeSn, at 1.7 and 2.6 times the measured."}, "notes": ["BoltzTraP2 interpolated the bands from 1639 irreducible k-points. The sums over the Fermi surface are at 300 K, without spin–orbit coupling. The plasma frequency is Drude's, unscreened. All electrons are taken to have one mean free path λ, which isn't calculated. Correlations that make electrons heavier are left out."], "structure": {"cell": {"a": 7.544, "c": 7.177}, "sites": [["Ca", "4a", 0, 0, 0.25], ["Cu", "16l", 0.1448, 0.6448, 0.1643], ["Si", "8h", 0.3473, 0.8473, 0]], "relaxed_in": "r²SCAN", "starting_structure": "a guess, made by putting other elements into a known structure and scaling its cell"}, "values": {"plasma_frequency_eV": 5.2, "rms_fermi_velocity_1e5_m_per_s": 7.62, "resistivity_times_mean_free_path_1e-16_ohm_m2": 14.7, "lowest_plasma_frequency_eV": 5.0, "highest_plasma_frequency_eV": 5.56, "resistivity_times_mean_free_path_along_best_axis_1e-16_ohm_m2": 12.6, "resistivity_times_mean_free_path_along_worst_axis_1e-16_ohm_m2": 16.0}, "ground_state": {"method": "r²SCAN", "program": "dft", "energy_above_hull_meV_per_atom": 36, "magnetic_order": "none"}, "notes_on_the_results": {"notes": ["The plasma frequency is 5.00 eV in the ab plane and 5.56 along c, with a root mean square of 5.20. On their own k-mesh, these sums have 0.26 states per eV and atom at the Fermi level.", "The resistivity times λ is 16.0 × 10⁻¹⁶ Ω m² in the ab plane and 12.6 along c, with a harmonic mean of 14.7."]}, "run_times": {"this_property": ["r²SCAN single point with band energies (14 atoms, 6×6×6 k-mesh, bands at 40 k-points): 28 s on 4 vCPUs (Intel Xeon).", "r²SCAN single point with band energies, 9 runs (14 atoms, 6×6×6 k-mesh): from 7 s (bands at 102 k-points) to 50 s (bands at 819 k-points) on 16 vCPUs, summing to 4.3 min.", "BoltzTraP2, band interpolation and Boltzmann transport, 5 runs (14 atoms, 5 bands): from 9 s (244 irreducible k-points) to 24 s (1,639 irreducible k-points) on 4 vCPUs, summing to 70 s.", "Together these used 76 vCPU-minutes."]}}